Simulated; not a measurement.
{"formula": "Fr3NaCd2F9", "space_group": "P-3m1", "property": "Bader charges", "method": {"name": "r²SCAN, with Bader's analysis of the density", "program": "our DFT code", "known_error": "In our tests on over 100 crystals, our DFT code's and VASP's mean charges of an element differed by 0.01 e in the median, and by about 0.3 e at most, in perchlorates, where our DFT code's match a calculation with all the electrons."}, "notes": ["A Bader charge is not an oxidation state: in a salt it's usually smaller, and in an alloy it also counts how the atoms share the space.", "Our own script averages the atoms' charges, and gives any maximum of the density on a bond between two like atoms of a non-metal or metalloid to those atoms.", "Electrons between the atoms, as in an electride, count as an atom's unless the density has a maximum there.", "The values leave out spin–orbit coupling.", "The remaining notes are on the crystal's structure and ground state.", "Nearly all the compounds of Fr from which the hull is built are copies of like elements' compounds, so a missing competing phase is likelier than usual.", "Without a U, r²SCAN can turn an insulating oxide or halide with moments into a metal.", "r²SCAN can give a metal moments that are too large, or that the real one lacks, and can choose the wrong order."], "caution": "The crystal's structure or ground state is in some doubt; see the notes after the results.", "values": {"mean_charges_e": {"Fr": 0.94, "Na": 0.91, "Cd": 1.56, "F": -0.76}, "mean_basin_volumes_Å3": {"Fr": 34.7, "Na": 8.5, "Cd": 13.4, "F": 15.1}}, "structure": {"cell": {"a": 6.372, "c": 7.83}, "sites": [["Fr", "1a", 0, 0, 0], ["Fr", "2d", "1/3", "2/3", 0.3445], ["Na", "1b", 0, 0, 0.5], ["Cd", "2d", "1/3", "2/3", 0.8366], ["F", "3e", 0.5, 0, 0], ["F", "6i", 0.1719, 0.8281, 0.6796]], "relaxed_in": "r²SCAN", "starting_structure": "a guess, made by putting other elements into another crystal's structure, with its cell estimated from like compounds, by learned potentials and a fit to DFT's volumes"}, "ground_state": {"method": "r²SCAN", "program": "our DFT code", "energy_above_hull_meV_per_atom": 5, "magnetic_order": "ferromagnetic", "kind_of_order_is_decided_in_this_method": false}, "notes_on_the_results": {"notes": ["The remaining notes are on the crystal's structure and ground state.", "The magnetic order is undecided, since a rougher run with opposed spins, which are slight within the atomic spheres, ended near or below parallel spins and wasn't followed up.", "The ground state's Fermi level lies about 0.1 eV below a gap of about 5.0 eV, with 1 hole between them for every 15 atoms.", "Spin–orbit coupling takes the ground state's density of states at the Fermi level from 0.24 to 0.41 per eV per atom."]}, "run_times": {"this_property": ["Our DFT code, r²SCAN single point with Bader charges (15 atoms, 448 k-points, spin-polarised): 40 s on 16 vCPUs (Intel Xeon)."]}}